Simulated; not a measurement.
{"series": "Paramagnetic pairs with Li on a site of Mg in rock-salt MgO, at the charge -1", "what_changes": "its partner (a small v is a vacancy)", "about": "These values are gathered from the members' own records, and the series may have further members that aren't given here. A pair of members is compared in the methods that have both. The methods disagree on it if two put it in opposite orders, each by more than any stated margin, and it's otherwise too close to tell if one is within that margin. Signs are counted likewise. A percentage is null where the mean size is within the margin. Agreement between methods doesn't show that they're right.", "quantities": [{"quantity": "the principal hyperfine coupling of ²⁵Mg, for the shell and along the axis where it's largest in HSE06, in MHz", "methods_and_checks": ["These are calculated by DFT in VASP, in HSE06, a dielectric-dependent PBE0, r²SCAN and PBEsol, all at HSE06's static structure, with no spin–orbit coupling. Even in the hybrids, a small isotropic part can be off by tens of per cent or more for that reason, as each record's tests on radicals show. Each cell has one k-point. For the same spin density a coupling goes as 1/S. Against measured couplings, HSE06's median error in size was 7% for nuclei other than transition-metal guests' own, which passed our check, and 39% for those, which missed it: d³ and d⁵ ions were too small, and the d⁷ and d⁸ ions of Co, Ni and Cu too large."], "members": [{"member": "B_Mg, S = 1/2", "HSE06": -4.1, "DD-PBE0": -3.46, "r²SCAN": -4.24, "PBEsol": -7.03}, {"member": "Ga_Mg, S = 1/2", "note": "never the lowest charge", "HSE06": -8.3, "DD-PBE0": -7.76, "r²SCAN": -8.49, "PBEsol": -9.88}, {"member": "H_i, S = 1/2", "note": "never the lowest charge", "HSE06": 3.42, "DD-PBE0": 3.71, "r²SCAN": 3.14, "PBEsol": 1.5}, {"member": "Li_Mg, S = 1/2", "HSE06": 4.57, "DD-PBE0": 4.44, "r²SCAN": 3.43, "PBEsol": 2.42}, {"member": "N_O, S = 1/2", "HSE06": -16.1, "DD-PBE0": -16.8, "r²SCAN": -14.9, "PBEsol": -13.5}, {"member": "Na_Mg, S = 1/2", "HSE06": 5.57, "DD-PBE0": 5.5, "r²SCAN": 3.99, "PBEsol": 2.78}, {"member": "v_Mg, S = 1", "HSE06": 2.81, "DD-PBE0": 2.51, "r²SCAN": 2.54, "PBEsol": 1.74}], "agreement": {"margin": 1.0, "all methods": {"on_each_member's_sign": {"agree": 7, "disagree": 0}, "on_each_pair's_order": {"agree": 16, "disagree": 0, "too_close_to_tell": 5}}, "DD-PBE0 against HSE06": {"on_each_member's_sign": {"agree": 7, "disagree": 0}, "on_each_pair's_order": {"agree": 18, "disagree": 0, "too_close_to_tell": 3}, "mean_difference": 0.0386, "mean_absolute_difference_as_percent_of_the_mean_size": 6.0, "mean_absolute_difference_in_changes_between_members_as_percent_of_their_mean_size": 6.2}, "r²SCAN against HSE06": {"on_each_member's_sign": {"agree": 7, "disagree": 0}, "on_each_pair's_order": {"agree": 16, "disagree": 0, "too_close_to_tell": 5}, "mean_difference": -0.343, "mean_absolute_difference_as_percent_of_the_mean_size": 10.7, "mean_absolute_difference_in_changes_between_members_as_percent_of_their_mean_size": 10.6}, "PBEsol against HSE06": {"on_each_member's_sign": {"agree": 7, "disagree": 0}, "on_each_pair's_order": {"agree": 17, "disagree": 0, "too_close_to_tell": 4}, "mean_difference": -1.41, "mean_absolute_difference_as_percent_of_the_mean_size": 33.5, "mean_absolute_difference_in_changes_between_members_as_percent_of_their_mean_size": 21.0}}}, {"quantity": "the principal hyperfine coupling of ¹⁷O, for the shell and along the axis where it's largest in HSE06, in MHz", "methods_and_checks": ["These are calculated by DFT in VASP, in HSE06, a dielectric-dependent PBE0, r²SCAN and PBEsol, all at HSE06's static structure, with no spin–orbit coupling. Even in the hybrids, a small isotropic part can be off by tens of per cent or more for that reason, as each record's tests on radicals show. Each cell has one k-point. For the same spin density a coupling goes as 1/S. Against measured couplings, HSE06's median error in size was 7% for nuclei other than transition-metal guests' own, which passed our check, and 39% for those, which missed it: d³ and d⁵ ions were too small, and the d⁷ and d⁸ ions of Co, Ni and Cu too large."], "members": [{"member": "B_Mg, S = 1/2", "HSE06": -78.6, "DD-PBE0": -76.3, "r²SCAN": -85.1, "PBEsol": -85.6}, {"member": "Ga_Mg, S = 1/2", "note": "never the lowest charge", "HSE06": -148.0, "DD-PBE0": -154.0, "r²SCAN": -148.0, "PBEsol": -127.0}, {"member": "H_i, S = 1/2", "note": "never the lowest charge", "HSE06": -152.0, "DD-PBE0": -154.0, "r²SCAN": -159.0, "PBEsol": -146.0}, {"member": "Li_Mg, S = 1/2", "HSE06": -257.0, "DD-PBE0": -284.0, "r²SCAN": -229.0, "PBEsol": -139.0}, {"member": "N_O, S = 1/2", "HSE06": -10.7, "DD-PBE0": -10.5, "r²SCAN": -12.1, "PBEsol": -11.2}, {"member": "Na_Mg, S = 1/2", "HSE06": -252.0, "DD-PBE0": -279.0, "r²SCAN": -220.0, "PBEsol": -134.0}, {"member": "Ti_Mg, S = 1", "note": "the PAW file's error in its metal's a is large", "HSE06": 4.68, "DD-PBE0": 4.32, "r²SCAN": 0.8, "PBEsol": 5.38}, {"member": "v_Mg, S = 1", "HSE06": -144.0, "DD-PBE0": -153.0, "r²SCAN": -145.0, "PBEsol": -86.7}], "agreement": {"margin": 1.0, "all methods": {"on_each_member's_sign": {"agree": 7, "disagree": 0, "too_close_to_tell": 1}, "on_each_pair's_order": {"agree": 23, "disagree": 2, "too_close_to_tell": 3}}, "DD-PBE0 against HSE06": {"on_each_member's_sign": {"agree": 8, "disagree": 0}, "on_each_pair's_order": {"agree": 25, "disagree": 0, "too_close_to_tell": 3}, "mean_difference": -8.61, "mean_absolute_difference_as_percent_of_the_mean_size": 7.1, "mean_absolute_difference_in_changes_between_members_as_percent_of_their_mean_size": 11.4}, "r²SCAN against HSE06": {"on_each_member's_sign": {"agree": 7, "disagree": 0, "too_close_to_tell": 1}, "on_each_pair's_order": {"agree": 28, "disagree": 0}, "mean_difference": 5.03, "mean_absolute_difference_as_percent_of_the_mean_size": 7.6, "mean_absolute_difference_in_changes_between_members_as_percent_of_their_mean_size": 14.0}, "PBEsol against HSE06": {"on_each_member's_sign": {"agree": 8, "disagree": 0}, "on_each_pair's_order": {"agree": 26, "disagree": 2}, "mean_difference": 39.2, "mean_absolute_difference_as_percent_of_the_mean_size": 31.4, "mean_absolute_difference_in_changes_between_members_as_percent_of_their_mean_size": 50.6}}}]}